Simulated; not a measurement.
{"series": "Reactions with BH3 in the gas: exchange of ligands, by its B–H, at a precursor's F", "what_changes": "the precursor, which may be a fragment of one or the product of its earlier exchanges, and may never have been made", "about": "These values are gathered from the members' own records, and the series may have further members that aren't given here. A pair of members is compared in the methods that have both. The methods disagree on it if two put it in opposite orders, each by more than any stated margin, and it's otherwise too close to tell if one is within that margin. Signs are counted likewise. A percentage is null where the mean size is within the margin. Agreement between methods doesn't show that they're right.", "quantities": [{"quantity": "the reaction's enthalpy at 298 K, in kJ/mol", "methods_and_checks": ["Single points in def2-TZVPD in PySCF, on ωB97X-D3(BJ) structures (or in a few cases ωB97X-V's) that the learned potential OrbMol-v2 proposed, with harmonic thermal terms. Each is one reaction of free molecules in the gas, which was listed by rule, and the pair may react faster in another way. Against measurements on small molecules, ωB97M-V missed three of our five marks. Its reaction enthalpies are off by 7 kJ/mol on average (8%) in 27 cases with no transition metal, which passed, and by 20 (24%) in 14 with one, which missed. Its 16 rates of abstraction are off threefold on average, which passed. Its 12 other rates are off twentyfold, and their changes between like cases by 106%, which missed. The worst are its only two of transition metals: Ti(NMe2)4 with NH3 is ten million times too slow, for no known reason, and Fe(CO)4 with H2, which changes spin, 20,000 times too fast. Its 20 activation energies are off by 7 kJ/mol (42%), which missed. In that order CCSD(T), which lacks that Ti case, is off by 6%, 16%, elevenfold, eightfold and 21%. Four more cases have no calculated rate. Nearly all the rates are of silanes and germanes, and none is of Mo, W, Ru, Rh or Ir, nor of an exchange between centres, a silylation, an addition to an oxo or a transfer of O."], "members": [{"member": "AlF3 + BH3 → AlHF2 + BH2F", "ωB97M-V": 13.1, "PW6B95-D3(BJ)": 10.0, "PBE0-D3(BJ)": 10.7, "r²SCAN-D4": 17.1}, {"member": "AlH2F + BH3 → AlH3 + BH2F", "note": "Its own record has doubts.", "ωB97M-V": 38.2, "PW6B95-D3(BJ)": 34.6, "PBE0-D3(BJ)": 33.7, "r²SCAN-D4": 38.9}, {"member": "AlHF2 + BH3 → AlH2F + BH2F", "note": "Its own record has doubts.", "ωB97M-V": 34.6, "PW6B95-D3(BJ)": 31.0, "PBE0-D3(BJ)": 30.9, "r²SCAN-D4": 36.4}, {"member": "GaF3 + BH3 → GaHF2 + BH2F", "note": "Its own record has doubts.", "ωB97M-V": -99.4, "PW6B95-D3(BJ)": -101.7, "PBE0-D3(BJ)": -99.6, "r²SCAN-D4": -97.0}, {"member": "GaH2F + BH3 → GaH3 + BH2F", "ωB97M-V": -49.0, "PW6B95-D3(BJ)": -50.3, "PBE0-D3(BJ)": -50.7, "r²SCAN-D4": -47.0}, {"member": "GaHF2 + BH3 → GaH2F + BH2F", "ωB97M-V": -63.1, "PW6B95-D3(BJ)": -65.3, "PBE0-D3(BJ)": -64.5, "r²SCAN-D4": -60.8}, {"member": "HfF4 + BH3 → HfHF3 + BH2F", "ωB97M-V": 62.4, "PW6B95-D3(BJ)": 60.8, "PBE0-D3(BJ)": 62.4, "r²SCAN-D4": 69.7}, {"member": "HfH2F2 + BH3 → HfH3F + BH2F", "note": "Its own record has doubts.", "ωB97M-V": 91.9, "PW6B95-D3(BJ)": 89.6, "PBE0-D3(BJ)": 90.8, "r²SCAN-D4": 97.7}, {"member": "HfH3F + BH3 → HfH4 + BH2F", "note": "Its own record has doubts.", "ωB97M-V": 103.2, "PW6B95-D3(BJ)": 100.1, "PBE0-D3(BJ)": 101.5, "r²SCAN-D4": 108.7}, {"member": "HfHF3 + BH3 → HfH2F2 + BH2F", "note": "Its own record has doubts.", "ωB97M-V": 79.3, "PW6B95-D3(BJ)": 77.6, "PBE0-D3(BJ)": 78.9, "r²SCAN-D4": 85.9}, {"member": "InF3 + BH3 → InHF2 + BH2F", "note": "Its own record has doubts.", "ωB97M-V": -136.0, "PW6B95-D3(BJ)": -139.0, "PBE0-D3(BJ)": -137.6, "r²SCAN-D4": -134.4}, {"member": "InH2F + BH3 → InH3 + BH2F", "ωB97M-V": -73.8, "PW6B95-D3(BJ)": -74.2, "PBE0-D3(BJ)": -75.1, "r²SCAN-D4": -69.5}, {"member": "InHF2 + BH3 → InH2F + BH2F", "ωB97M-V": -96.1, "PW6B95-D3(BJ)": -98.6, "PBE0-D3(BJ)": -98.3, "r²SCAN-D4": -93.5}, {"member": "IrF6 + BH3 → IrHF5 + BH2F (IrF6 as a quartet) (IrHF5 as a quartet)", "note": "Its own record has doubts.", "ωB97M-V": -165.7, "PW6B95-D3(BJ)": -164.6, "PBE0-D3(BJ)": -160.8, "r²SCAN-D4": -144.6}, {"member": "IrHF5 + BH3 → IrH2F4 + BH2F (IrHF5 as a quartet)", "note": "Its own record has doubts.", "ωB97M-V": -307.6, "PW6B95-D3(BJ)": -291.3, "PBE0-D3(BJ)": -278.8, "r²SCAN-D4": -227.4}, {"member": "MoF5 + BH3 → MoHF4 + BH2F", "note": "Its own record has doubts.", "ωB97M-V": -64.2, "PW6B95-D3(BJ)": -64.5, "PBE0-D3(BJ)": -60.9, "r²SCAN-D4": -47.8}, {"member": "MoF6 + BH3 → MoHF5 + BH2F", "ωB97M-V": -37.9, "PW6B95-D3(BJ)": -39.2, "PBE0-D3(BJ)": -34.4, "r²SCAN-D4": -10.4}, {"member": "MoHF5 + BH3 → MoH2F4 + BH2F", "note": "Its own record has doubts.", "ωB97M-V": -103.3, "PW6B95-D3(BJ)": -99.9, "PBE0-D3(BJ)": -96.6, "r²SCAN-D4": -74.5}, {"member": "MoO2F2 + BH3 → MoH(O)2F + BH2F", "ωB97M-V": -28.3, "PW6B95-D3(BJ)": -27.8, "PBE0-D3(BJ)": -24.2, "r²SCAN-D4": -11.4}, {"member": "MoOF4 + BH3 → MoH(O)F3 + BH2F", "ωB97M-V": -41.8, "PW6B95-D3(BJ)": -42.1, "PBE0-D3(BJ)": -38.7, "r²SCAN-D4": -21.3}, {"member": "NbF5 + BH3 → NbHF4 + BH2F", "ωB97M-V": 9.1, "PW6B95-D3(BJ)": 6.1, "PBE0-D3(BJ)": 9.1, "r²SCAN-D4": 21.8}, {"member": "NbH2F3 + BH3 → NbH3F2 + BH2F", "note": "Its own record has doubts.", "ωB97M-V": -27.1, "PW6B95-D3(BJ)": -25.9, "PBE0-D3(BJ)": -27.0, "r²SCAN-D4": -7.5}, {"member": "NbH3F2 + BH3 → NbH4F + BH2F", "note": "Its own record has doubts.", "ωB97M-V": 79.3, "PW6B95-D3(BJ)": 76.8, "PBE0-D3(BJ)": 79.4, "r²SCAN-D4": 87.9}, {"member": "NbHF4 + BH3 → NbH2F3 + BH2F", "ωB97M-V": 23.0, "PW6B95-D3(BJ)": 19.0, "PBE0-D3(BJ)": 21.8, "r²SCAN-D4": 32.0}, {"member": "PtF6 + BH3 → PtHF5 + BH2F (PtF6 as a triplet) (PtHF5 as a triplet)", "note": "Its own record has doubts.", "ωB97M-V": -259.9, "PW6B95-D3(BJ)": -254.6, "PBE0-D3(BJ)": -248.2, "r²SCAN-D4": -224.0}, {"member": "PtH2F4 + BH3 → PtH3F3 + BH2F (PtH3F3 as a triplet)", "note": "Its own record has doubts.", "ωB97M-V": 109.0, "PBE0-D3(BJ)": 73.1, "r²SCAN-D4": 32.9}, {"member": "PtHF5 + BH3 → PtH2F4 + BH2F (PtHF5 as a triplet)", "note": "Its own record has doubts.", "ωB97M-V": -640.9, "PW6B95-D3(BJ)": -605.2, "PBE0-D3(BJ)": -586.2, "r²SCAN-D4": -500.7}, {"member": "ReF6 + BH3 → ReHF5 + BH2F", "note": "Its own record has doubts.", "ωB97M-V": -66.7, "PW6B95-D3(BJ)": -67.4, "PBE0-D3(BJ)": -64.1, "r²SCAN-D4": -46.9}, {"member": "RhF6 + BH3 → RhHF5 + BH2F (RhF6 as a quartet) (RhHF5 as a quartet)", "note": "Its own record has doubts.", "ωB97M-V": -222.8, "PW6B95-D3(BJ)": -213.4, "PBE0-D3(BJ)": -205.4, "r²SCAN-D4": -169.3}, {"member": "RuF5 + BH3 → RuHF4 + BH2F (RuF5 as a quartet) (RuHF4 as a quartet)", "ωB97M-V": -243.4, "PW6B95-D3(BJ)": -239.3, "PBE0-D3(BJ)": -234.8, "r²SCAN-D4": -211.9}, {"member": "RuH(O)F3 + BH3 → RuH2(O)F2 + BH2F", "note": "Its own record has doubts.", "ωB97M-V": -193.8, "PW6B95-D3(BJ)": -189.1, "PBE0-D3(BJ)": -187.2, "r²SCAN-D4": -165.5}, {"member": "RuOF4 + BH3 → RuH(O)F3 + BH2F", "note": "Its own record has doubts.", "ωB97M-V": -191.0, "PW6B95-D3(BJ)": -188.1, "PBE0-D3(BJ)": -184.4, "r²SCAN-D4": -162.4}, {"member": "SiF4 + BH3 → SiHF3 + BH2F", "ωB97M-V": -6.5, "PW6B95-D3(BJ)": -11.3, "PBE0-D3(BJ)": -10.6, "r²SCAN-D4": -4.1}, {"member": "SiH2F2 + BH3 → SiH3F + BH2F", "ωB97M-V": 1.6, "PW6B95-D3(BJ)": -3.4, "PBE0-D3(BJ)": -3.9, "r²SCAN-D4": 1.0}, {"member": "SiH3F + BH3 → SiH4 + BH2F", "ωB97M-V": -25.8, "PW6B95-D3(BJ)": -30.4, "PBE0-D3(BJ)": -31.6, "r²SCAN-D4": -28.3}, {"member": "SiHF3 + BH3 → SiH2F2 + BH2F", "ωB97M-V": 9.8, "PW6B95-D3(BJ)": 4.7, "PBE0-D3(BJ)": 4.8, "r²SCAN-D4": 10.9}, {"member": "TaF5 + BH3 → TaHF4 + BH2F", "ωB97M-V": 20.4, "PW6B95-D3(BJ)": 16.9, "PBE0-D3(BJ)": 18.8, "r²SCAN-D4": 29.2}, {"member": "TaH2F3 + BH3 → TaH3F2 + BH2F", "note": "Its own record has doubts.", "ωB97M-V": 18.1, "PW6B95-D3(BJ)": 16.8, "PBE0-D3(BJ)": 14.5, "r²SCAN-D4": 29.8}, {"member": "TaH3F2 + BH3 → TaH4F + BH2F", "note": "Its own record has doubts.", "ωB97M-V": 80.7, "PW6B95-D3(BJ)": 79.6, "PBE0-D3(BJ)": 81.9, "r²SCAN-D4": 90.4}, {"member": "TaHF4 + BH3 → TaH2F3 + BH2F", "note": "Its own record has doubts.", "ωB97M-V": 36.1, "PW6B95-D3(BJ)": 31.8, "PBE0-D3(BJ)": 33.3, "r²SCAN-D4": 42.3}, {"member": "TiF4 + BH3 → TiHF3 + BH2F", "ωB97M-V": 40.7, "PW6B95-D3(BJ)": 42.1, "PBE0-D3(BJ)": 47.2, "r²SCAN-D4": 59.6}, {"member": "TiH2F2 + BH3 → TiH3F + BH2F", "note": "Its own record has doubts.", "ωB97M-V": 80.3, "PW6B95-D3(BJ)": 79.9, "PBE0-D3(BJ)": 83.8, "r²SCAN-D4": 92.3}, {"member": "TiH3F + BH3 → TiH4 + BH2F", "note": "Its own record has doubts.", "ωB97M-V": 93.4, "PW6B95-D3(BJ)": 92.3, "PBE0-D3(BJ)": 96.2, "r²SCAN-D4": 104.4}, {"member": "TiHF3 + BH3 → TiH2F2 + BH2F", "note": "Its own record has doubts.", "ωB97M-V": 63.0, "PW6B95-D3(BJ)": 63.6, "PBE0-D3(BJ)": 68.0, "r²SCAN-D4": 78.5}, {"member": "WF6 + BH3 → WHF5 + BH2F", "ωB97M-V": 20.1, "PW6B95-D3(BJ)": 17.6, "PBE0-D3(BJ)": 20.4, "r²SCAN-D4": 34.9}, {"member": "WH(O)F3 + BH3 → WH2(O)F2 + BH2F", "note": "Its own record has doubts.", "ωB97M-V": -35.4, "PW6B95-D3(BJ)": -36.4, "PBE0-D3(BJ)": -35.5, "r²SCAN-D4": -19.8}, {"member": "WH2(O)F2 + BH3 → WH3(O)F + BH2F", "note": "Its own record has doubts.", "ωB97M-V": -59.3, "PW6B95-D3(BJ)": -61.0, "PBE0-D3(BJ)": -61.4, "r²SCAN-D4": -47.8}, {"member": "WH2F4 + BH3 → WH3F3 + BH2F", "ωB97M-V": -68.3, "PW6B95-D3(BJ)": -65.0, "PBE0-D3(BJ)": -64.8, "r²SCAN-D4": -45.6}, {"member": "WH3(O)F + BH3 → WH4(O) + BH2F", "ωB97M-V": 47.1, "PW6B95-D3(BJ)": 44.6, "PBE0-D3(BJ)": 45.8, "r²SCAN-D4": 54.2}, {"member": "WH3F3 + BH3 → WH4F2 + BH2F", "ωB97M-V": -26.3, "PW6B95-D3(BJ)": -33.3, "PBE0-D3(BJ)": -34.7, "r²SCAN-D4": -21.0}, {"member": "WHF5 + BH3 → WH2F4 + BH2F", "note": "Its own record has doubts.", "ωB97M-V": -61.6, "PW6B95-D3(BJ)": -64.5, "PBE0-D3(BJ)": -63.6, "r²SCAN-D4": -46.2}, {"member": "WOF4 + BH3 → WH(O)F3 + BH2F", "note": "Its own record has doubts.", "ωB97M-V": -18.7, "PW6B95-D3(BJ)": -20.3, "PBE0-D3(BJ)": -18.4, "r²SCAN-D4": -5.2}, {"member": "ZrF4 + BH3 → ZrHF3 + BH2F", "ωB97M-V": 68.1, "PW6B95-D3(BJ)": 66.6, "PBE0-D3(BJ)": 68.6, "r²SCAN-D4": 75.6}, {"member": "ZrHF3 + BH3 → ZrH2F2 + BH2F", "note": "Its own record has doubts.", "ωB97M-V": 80.9, "PW6B95-D3(BJ)": 78.9, "PBE0-D3(BJ)": 80.8, "r²SCAN-D4": 87.6}], "agreement": {"margin": 4.0, "all methods": {"on_each_member's_sign": {"agree": 53, "disagree": 0, "too_close_to_tell": 1}, "on_each_pair's_order": {"agree": 1335, "disagree": 22, "too_close_to_tell": 74}}, "PBE0-D3(BJ) against ωB97M-V": {"on_each_member's_sign": {"agree": 53, "disagree": 0, "too_close_to_tell": 1}, "on_each_pair's_order": {"agree": 1363, "disagree": 8, "too_close_to_tell": 60}, "mean_difference": 1.57, "mean_absolute_difference_as_percent_of_the_mean_size": 6.1, "mean_absolute_difference_in_changes_between_members_as_percent_of_their_mean_size": 6.8}, "r²SCAN-D4 against ωB97M-V": {"on_each_member's_sign": {"agree": 53, "disagree": 0, "too_close_to_tell": 1}, "on_each_pair's_order": {"agree": 1336, "disagree": 22, "too_close_to_tell": 73}, "mean_difference": 14.5, "mean_absolute_difference_as_percent_of_the_mean_size": 20.0, "mean_absolute_difference_in_changes_between_members_as_percent_of_their_mean_size": 16.3}, "PW6B95-D3(BJ) against ωB97M-V": {"on_each_member's_sign": {"agree": 52, "disagree": 0, "too_close_to_tell": 1}, "on_each_pair's_order": {"agree": 1324, "disagree": 0, "too_close_to_tell": 54}, "mean_difference": -0.128, "mean_absolute_difference_as_percent_of_the_mean_size": 4.0, "mean_absolute_difference_in_changes_between_members_as_percent_of_their_mean_size": 3.9}}}, {"quantity": "the enthalpy of the fastest path's highest saddle over the free reactants at 298 K, in kJ/mol", "methods_and_checks": ["Single points in def2-TZVPD in PySCF, on ωB97X-D3(BJ) structures (or in a few cases ωB97X-V's) that the learned potential OrbMol-v2 proposed, with harmonic thermal terms. Each is one reaction of free molecules in the gas, which was listed by rule, and the pair may react faster in another way. Against measurements on small molecules, ωB97M-V missed three of our five marks. Its reaction enthalpies are off by 7 kJ/mol on average (8%) in 27 cases with no transition metal, which passed, and by 20 (24%) in 14 with one, which missed. Its 16 rates of abstraction are off threefold on average, which passed. Its 12 other rates are off twentyfold, and their changes between like cases by 106%, which missed. The worst are its only two of transition metals: Ti(NMe2)4 with NH3 is ten million times too slow, for no known reason, and Fe(CO)4 with H2, which changes spin, 20,000 times too fast. Its 20 activation energies are off by 7 kJ/mol (42%), which missed. In that order CCSD(T), which lacks that Ti case, is off by 6%, 16%, elevenfold, eightfold and 21%. Four more cases have no calculated rate. Nearly all the rates are of silanes and germanes, and none is of Mo, W, Ru, Rh or Ir, nor of an exchange between centres, a silylation, an addition to an oxo or a transfer of O."], "members": [{"member": "GaF3 + BH3 → GaHF2 + BH2F", "note": "Its own record has doubts.", "ωB97M-V": -100.7, "PW6B95-D3(BJ)": -104.3, "PBE0-D3(BJ)": -104.6, "r²SCAN-D4": -107.5}, {"member": "InF3 + BH3 → InHF2 + BH2F", "note": "Its own record has doubts.", "ωB97M-V": -128.8, "PW6B95-D3(BJ)": -135.0, "PBE0-D3(BJ)": -136.5, "r²SCAN-D4": -137.0}, {"member": "MoF5 + BH3 → MoHF4 + BH2F", "note": "Its own record has doubts.", "ωB97M-V": -59.3, "PW6B95-D3(BJ)": -60.4, "PBE0-D3(BJ)": -56.2, "r²SCAN-D4": -49.3}, {"member": "MoF6 + BH3 → MoHF5 + BH2F", "ωB97M-V": 23.5, "PW6B95-D3(BJ)": 18.7, "PBE0-D3(BJ)": 20.3, "r²SCAN-D4": 15.3}, {"member": "ReF6 + BH3 → ReHF5 + BH2F", "note": "Its own record has doubts.", "ωB97M-V": 29.6, "PW6B95-D3(BJ)": 23.2, "PBE0-D3(BJ)": 25.3, "r²SCAN-D4": 18.5}, {"member": "RuH(O)F3 + BH3 → RuH2(O)F2 + BH2F", "note": "Its own record has doubts.", "ωB97M-V": -13.0, "PW6B95-D3(BJ)": -13.6, "PBE0-D3(BJ)": -12.6, "r²SCAN-D4": -15.8}, {"member": "SiF4 + BH3 → SiHF3 + BH2F", "ωB97M-V": 57.8, "PW6B95-D3(BJ)": 47.0, "PBE0-D3(BJ)": 46.2, "r²SCAN-D4": 45.9}, {"member": "SiH2F2 + BH3 → SiH3F + BH2F", "ωB97M-V": 45.0, "PW6B95-D3(BJ)": 34.5, "PBE0-D3(BJ)": 33.0, "r²SCAN-D4": 34.6}, {"member": "SiH3F + BH3 → SiH4 + BH2F", "ωB97M-V": 45.2, "PW6B95-D3(BJ)": 34.4, "PBE0-D3(BJ)": 31.7, "r²SCAN-D4": 33.7}, {"member": "SiHF3 + BH3 → SiH2F2 + BH2F", "ωB97M-V": 55.5, "PW6B95-D3(BJ)": 45.1, "PBE0-D3(BJ)": 43.8, "r²SCAN-D4": 44.4}, {"member": "WF6 + BH3 → WHF5 + BH2F", "ωB97M-V": 30.8, "PW6B95-D3(BJ)": 26.0, "PBE0-D3(BJ)": 27.3, "r²SCAN-D4": 22.7}, {"member": "WH(O)F3 + BH3 → WH2(O)F2 + BH2F", "note": "Its own record has doubts.", "ωB97M-V": -50.4, "PW6B95-D3(BJ)": -50.3, "PBE0-D3(BJ)": -46.4, "r²SCAN-D4": -36.4}, {"member": "WH2(O)F2 + BH3 → WH3(O)F + BH2F", "note": "Its own record has doubts.", "ωB97M-V": -88.5, "PW6B95-D3(BJ)": -99.8, "PBE0-D3(BJ)": -102.1, "r²SCAN-D4": -99.6}, {"member": "WHF5 + BH3 → WH2F4 + BH2F", "note": "Its own record has doubts.", "ωB97M-V": -53.8, "PW6B95-D3(BJ)": -61.9, "PBE0-D3(BJ)": -58.1, "r²SCAN-D4": -52.3}], "agreement": {"margin": 4.0, "all methods": {"on_each_member's_sign": {"agree": 14, "disagree": 0}, "on_each_pair's_order": {"agree": 84, "disagree": 0, "too_close_to_tell": 7}}, "PW6B95-D3(BJ) against ωB97M-V": {"on_each_member's_sign": {"agree": 14, "disagree": 0}, "on_each_pair's_order": {"agree": 86, "disagree": 0, "too_close_to_tell": 5}, "mean_difference": -6.38, "mean_absolute_difference_as_percent_of_the_mean_size": 11.4, "mean_absolute_difference_in_changes_between_members_as_percent_of_their_mean_size": 6.4}, "PBE0-D3(BJ) against ωB97M-V": {"on_each_member's_sign": {"agree": 14, "disagree": 0}, "on_each_pair's_order": {"agree": 85, "disagree": 0, "too_close_to_tell": 6}, "mean_difference": -5.84, "mean_absolute_difference_as_percent_of_the_mean_size": 12.4, "mean_absolute_difference_in_changes_between_members_as_percent_of_their_mean_size": 9.4}, "r²SCAN-D4 against ωB97M-V": {"on_each_member's_sign": {"agree": 14, "disagree": 0}, "on_each_pair's_order": {"agree": 85, "disagree": 0, "too_close_to_tell": 6}, "mean_difference": -5.41, "mean_absolute_difference_as_percent_of_the_mean_size": 16.2, "mean_absolute_difference_in_changes_between_members_as_percent_of_their_mean_size": 11.4}}}]}